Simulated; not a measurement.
{"series": "On the (110) face of a rutile dioxide, NbF₅ converts the oxide: a metal atom leaves with F ligands, and the rest of the reagent stays", "what_changes": "the compound", "about": "These values are gathered from the members' own records, and the series may have further members that aren't given here. A pair of members is compared in the methods that have both. The methods disagree on it if two put it in opposite orders, each by more than any stated margin, and it's otherwise too close to tell if one is within that margin. Signs are counted likewise. A percentage is null where the mean size is within the margin. Agreement between methods doesn't show that they're right.", "quantities": [{"quantity": "the energy of the conversion, in eV", "methods_and_checks": ["A model of a step in thermal atomic layer etching. Materials and reagents are varied systematically, so this pair needn't be a known or workable etch. Each value is the energy of its equation's right side less the left, so a large positive one is a very unfavourable step. What isn't in square brackets is a gas. Each gas is the one written molecule, though some would condense or form dimers, as those of Al and Ga do strongly. A conversion counts from the free reagent and the bare surface, so it includes the binding of all that stays. The merely adsorbed reagent may lie far lower, so a negative value doesn't show that the oxide is etched. Plane-wave PAW DFT, with no zero-point terms. Learned potentials proposed the structures, r²SCAN+rVV10 converged them, and any other method is a single point on those. RPBE has no dispersion term, so can put a state that dispersion binds, as it does a large adsorbed molecule, far too high. This sort of step hasn't been checked against measurements on surfaces. With two or more ligands on the atom, one search alone can miss a far lower form. "], "members": [{"member": "GeO₂", "note": "[surface] + NbF₅ → [converted surface, 1 F] + GeF₄. In the converted surface, 1 of the surface's own O has changed site. That state's energy includes this, on which the methods can differ much. Its own record lists a doubt.", "r²SCAN+rVV10": -0.27, "HSE06-D3(BJ)": -0.47, "rev-vdW-DF2": -0.03, "RPBE": 0.08, "ωB97M-V": -0.42}, {"member": "SnO₂", "note": "[surface] + NbF₅ → [converted surface, 1 F] + SnF₄. In the converted surface, 1 of the surface's own O has changed site. That state's energy includes this, on which the methods can differ much. Its own record lists a doubt.", "r²SCAN+rVV10": 0.75, "HSE06-D3(BJ)": 0.61, "rev-vdW-DF2": 0.74, "RPBE": 0.69, "ωB97M-V": 0.55}, {"member": "TiO₂", "note": "[surface] + NbF₅ → [converted surface, 1 F] + TiF₄. In the converted surface, 1 of the surface's own O has changed site. That state's energy includes this, on which the methods can differ much. Its own record lists a doubt.", "r²SCAN+rVV10": -0.92, "HSE06-D3(BJ)": -1.04, "rev-vdW-DF2": -0.88, "RPBE": -0.81, "ωB97M-V": -1.12}], "agreement": {"margin": 0.03, "all methods but RPBE": {"on_each_member's_sign": {"agree": 2, "disagree": 0, "too_close_to_tell": 1}, "on_each_pair's_order": {"agree": 3, "disagree": 0}}, "all methods": {"on_each_member's_sign": {"agree": 2, "disagree": 1}, "on_each_pair's_order": {"agree": 3, "disagree": 0}}, "HSE06-D3(BJ) against r²SCAN+rVV10": {"on_each_member's_sign": {"agree": 3, "disagree": 0}, "on_each_pair's_order": {"agree": 3, "disagree": 0}, "mean_difference": -0.153, "mean_absolute_difference_as_percent_of_the_mean_size": 23.7, "mean_absolute_difference_in_changes_between_members_as_percent_of_their_mean_size": 4.8}, "rev-vdW-DF2 against r²SCAN+rVV10": {"on_each_member's_sign": {"agree": 2, "disagree": 0, "too_close_to_tell": 1}, "on_each_pair's_order": {"agree": 3, "disagree": 0}, "mean_difference": 0.09, "mean_absolute_difference_as_percent_of_the_mean_size": 14.9, "mean_absolute_difference_in_changes_between_members_as_percent_of_their_mean_size": 15.0}, "ωB97M-V against r²SCAN+rVV10": {"on_each_member's_sign": {"agree": 3, "disagree": 0}, "on_each_pair's_order": {"agree": 3, "disagree": 0}, "mean_difference": -0.183, "mean_absolute_difference_as_percent_of_the_mean_size": 28.4, "mean_absolute_difference_in_changes_between_members_as_percent_of_their_mean_size": 3.0}, "RPBE against r²SCAN+rVV10": {"on_each_member's_sign": {"agree": 2, "disagree": 1}, "on_each_pair's_order": {"agree": 3, "disagree": 0}, "mean_difference": 0.133, "mean_absolute_difference_as_percent_of_the_mean_size": 26.8, "mean_absolute_difference_in_changes_between_members_as_percent_of_their_mean_size": 24.6}}}]}